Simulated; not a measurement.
{"series": "Paramagnetic pairs with Ge on a site of Y in bixbyite Y₂O₃, at the charge 0", "what_changes": "its partner (a small v is a vacancy)", "about": "These values are gathered from the members' own records, and the series may have further members that aren't given here. A pair of members is compared in the methods that have both. The methods disagree on it if two put it in opposite orders, each by more than any stated margin, and it's otherwise too close to tell if one is within that margin. Signs are counted likewise. A percentage is null where the mean size is within the margin. Agreement between methods doesn't show that they're right.", "quantities": [{"quantity": "the principal hyperfine coupling of ¹⁷O, for the shell and along the axis where it's largest in HSE06, in MHz", "methods_and_checks": ["These are calculated by DFT in VASP, in HSE06, a dielectric-dependent PBE0, r²SCAN and PBEsol, all at HSE06's static structure, with no spin–orbit coupling. Even in the hybrids, a small isotropic part can be off by tens of per cent or more for that reason, as each record's tests on radicals show. Each cell has one k-point. For the same spin density a coupling goes as 1/S. Against measured couplings, HSE06's median error in size was 7% for nuclei other than transition-metal guests' own, which passed our check, and 39% for those, which missed it: d³ and d⁵ ions were too small, and the d⁷ and d⁸ ions of Co, Ni and Cu too large."], "members": [{"member": "Al_Y, S = 1/2", "note": "on site 1 of Y's 2 kinds (6 O at a mean 2.28 Å in the crystal) and site 2 of Y's 2 kinds (6 O at a mean 2.28 Å in the crystal); never the lowest charge", "HSE06": -96.7, "DD-PBE0": -97.6, "r²SCAN": -98.2, "PBEsol": -89.6}, {"member": "O_i, S = 1/2", "note": "on site 2 of Y's 2 kinds (6 O at a mean 2.28 Å in the crystal); never the lowest charge", "HSE06": -288.0, "DD-PBE0": -292.0, "r²SCAN": -320.0, "PBEsol": -223.0}, {"member": "v_O, S = 1/2", "note": "on site 2 of Y's 2 kinds (6 O at a mean 2.28 Å in the crystal); never the lowest charge", "HSE06": -42.1, "DD-PBE0": -42.6, "r²SCAN": -46.9, "PBEsol": -35.3}], "agreement": {"margin": 1.0, "all methods": {"on_each_member's_sign": {"agree": 3, "disagree": 0}, "on_each_pair's_order": {"agree": 3, "disagree": 0}}, "DD-PBE0 against HSE06": {"on_each_member's_sign": {"agree": 3, "disagree": 0}, "on_each_pair's_order": {"agree": 3, "disagree": 0}, "mean_difference": -1.8, "mean_absolute_difference_as_percent_of_the_mean_size": 1.3, "mean_absolute_difference_in_changes_between_members_as_percent_of_their_mean_size": 1.4}, "r²SCAN against HSE06": {"on_each_member's_sign": {"agree": 3, "disagree": 0}, "on_each_pair's_order": {"agree": 3, "disagree": 0}, "mean_difference": -12.8, "mean_absolute_difference_as_percent_of_the_mean_size": 9.0, "mean_absolute_difference_in_changes_between_members_as_percent_of_their_mean_size": 12.4}, "PBEsol against HSE06": {"on_each_member's_sign": {"agree": 3, "disagree": 0}, "on_each_pair's_order": {"agree": 3, "disagree": 0}, "mean_difference": 26.3, "mean_absolute_difference_as_percent_of_the_mean_size": 18.5, "mean_absolute_difference_in_changes_between_members_as_percent_of_their_mean_size": 23.7}}}, {"quantity": "the principal hyperfine coupling of ⁸⁹Y, for the shell and along the axis where it's largest in HSE06, in MHz", "methods_and_checks": ["These are calculated by DFT in VASP, in HSE06, a dielectric-dependent PBE0, r²SCAN and PBEsol, all at HSE06's static structure, with no spin–orbit coupling. Even in the hybrids, a small isotropic part can be off by tens of per cent or more for that reason, as each record's tests on radicals show. Each cell has one k-point. For the same spin density a coupling goes as 1/S. Against measured couplings, HSE06's median error in size was 7% for nuclei other than transition-metal guests' own, which passed our check, and 39% for those, which missed it: d³ and d⁵ ions were too small, and the d⁷ and d⁸ ions of Co, Ni and Cu too large."], "members": [{"member": "Al_Y, S = 1/2", "note": "on site 1 of Y's 2 kinds (6 O at a mean 2.28 Å in the crystal) and site 2 of Y's 2 kinds (6 O at a mean 2.28 Å in the crystal); never the lowest charge", "HSE06": -8.6, "DD-PBE0": -8.54, "r²SCAN": -9.65, "PBEsol": -10.5}, {"member": "O_i, S = 1/2", "note": "on site 2 of Y's 2 kinds (6 O at a mean 2.28 Å in the crystal); never the lowest charge", "HSE06": 4.95, "DD-PBE0": 5.02, "r²SCAN": 4.28, "PBEsol": 3.38}, {"member": "v_O, S = 1/2", "note": "on site 2 of Y's 2 kinds (6 O at a mean 2.28 Å in the crystal); never the lowest charge", "HSE06": -64.2, "DD-PBE0": -64.5, "r²SCAN": -68.2, "PBEsol": -65.7}], "agreement": {"margin": 1.0, "all methods": {"on_each_member's_sign": {"agree": 3, "disagree": 0}, "on_each_pair's_order": {"agree": 3, "disagree": 0}}, "DD-PBE0 against HSE06": {"on_each_member's_sign": {"agree": 3, "disagree": 0}, "on_each_pair's_order": {"agree": 3, "disagree": 0}, "mean_difference": -0.0567, "mean_absolute_difference_as_percent_of_the_mean_size": 0.6, "mean_absolute_difference_in_changes_between_members_as_percent_of_their_mean_size": 0.5}, "r²SCAN against HSE06": {"on_each_member's_sign": {"agree": 3, "disagree": 0}, "on_each_pair's_order": {"agree": 3, "disagree": 0}, "mean_difference": -1.91, "mean_absolute_difference_as_percent_of_the_mean_size": 7.4, "mean_absolute_difference_in_changes_between_members_as_percent_of_their_mean_size": 4.8}, "PBEsol against HSE06": {"on_each_member's_sign": {"agree": 3, "disagree": 0}, "on_each_pair's_order": {"agree": 3, "disagree": 0}, "mean_difference": -1.66, "mean_absolute_difference_as_percent_of_the_mean_size": 6.4, "mean_absolute_difference_in_changes_between_members_as_percent_of_their_mean_size": 0.6}}}]}